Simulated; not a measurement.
{"material": "Fddd RuAl₂(111) on P-3m1 GeSb₄Te₇(0001)", "family": "junctions of semiconductors and insulators", "design": {"substrate": "GeSb4Te7", "film": "RuAl2", "fit": 1}, "method": "Our DFT code. r²SCAN+rVV10 with PAW at 480 eV and a dipole correction, on two stoichiometric slabs that meet at one interface, in vacuum. A metal's slab is about 12 Å thick, and another's about 18 to 22 Å, or less in the densest crystals. The learned potential PET-MAD, with D3, thins the strained film, relaxes each slab's far face, and searches the placings of a few stored endings. It moves a magnetic metal, and some other magnets, only as a whole, and those thin as a usual metal does. For up to three pairs of endings, DFT then relaxes up to 6 Å on each side of the interface, with the rest of the film rigid, and the same atoms of each slab alone. The values are those of the pair with the highest work of separation less the cost of its two cuts, which is the potential's less what the bare slabs gain in DFT. Band edges are the unstrained bulk crystals' in HSE06, plus spin–orbit shifts from r²SCAN in VASP where an element is as heavy as Cu (in a magnet, only with Se, Br, Te or I). They are lined up by the atoms' potentials in each slab's middle, and followed to the interface along any field there. Where a metal's carriers enter r²SCAN's own bands, they are read just behind the relaxed atoms. The crystals were relaxed once beforehand in VASP's r²SCAN+rVV10, and PET-MAD ranked their faces.", "check_against_measurements": {"summary": "The valence offsets were compared with published measurements on 103 pairs, whatever face was measured, and the conduction offsets on 40, many of them derived from measured gaps. They were 0.91 and 0.93 eV off (root mean square). Half of the valence offsets were within 0.38 eV, but 19 missed by over 1 eV, and the worst by 3.9 eV. Sorted afterwards, those with a face that is said to be made neutral by a partly filled plane, or with a warning of a field, did no better than predicting no change, and those with a gap of over 6 eV were about 1.2 eV off. The work and the dipole are unchecked. About a fifth of the library was added after this comparison: most of its magnets, ordered alloys and semimetals, every crystal of over 24 atoms, and those with Pr, Nd or a noble gas.", "properties": {"valence offset": {"bar": "missed, with a mean error in a change of 0.92 eV, against a bar of 0.35 and 1.76 for predicting no change", "least_change_taken_as_resolved": "0.95 eV"}, "conduction offset": {"bar": "missed, with a mean error in a change of 0.70 eV, against a bar of 0.35 and 1.42 for predicting no change", "least_change_taken_as_resolved": "0.95 eV"}}}, "no_result": "The band edges of bulk GeSb₄Te₇ couldn't be calculated, so no DFT was run on the interface. The electrons did not reach self-consistency.", "run_times": ["r²SCAN+rVV10 potentials and edges of a bulk crystal in our DFT code, 2 runs (6 to 12 atoms): 6 to 17 s each on 16 vCPUs (AMD EPYC).", "HSE06 band edges of a bulk crystal in our DFT code, 2 runs (6 to 12 atoms): 12 to 36 s each on 16 vCPUs (AMD EPYC, Intel Xeon).", "structure search with the learned potential PET-MAD and D3 (264 atoms): 420 s on 16 vCPUs (Intel Xeon)."]}